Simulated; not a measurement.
{"formula": "Al2P4S13", "space_group": "P-1", "property": "band gap", "method": {"name": "HSE06, without phonons or spin–orbit coupling, but for the values that name the coupling", "program": "dft", "known_error": "In our tests on 150 semiconductors to which it gave 1 to 4 eV, HSE06 missed the measured gap by 0.3 eV on average, and was up to about 1 eV too narrow in ionic ones."}, "notes": ["HSE06's band edges were sought on its k-mesh, at points where the ground state's bands lie at or near their edges, and where its own levels pointed to a narrower gap. So a place that symmetry doesn't fix is usually taken from those bands, and is only rough.", "Coordinates of k are in the reciprocal axes of the conventional cell."], "structure": {"cell": {"a": 9.139, "b": 9.699, "c": 11.618, "alpha": 72.67, "beta": 69.32, "gamma": 69.13}, "sites": [["Al", "2i", 0.0993, 0.0124, 0.108], ["Al", "2i", 0.3987, 0.4882, 0.3917], ["P", "2i", -0.0002, 0.7463, 0.109], ["P", "2i", 0.2627, 0.4284, 0.2231], ["P", "2i", 0.2752, 0.0646, 0.2494], ["P", "2i", 0.3711, 0.7657, 0.4754], ["S", "2i", 0.0222, 0.1743, 0.7432], ["S", "2i", 0.0338, 0.1416, 0.2771], ["S", "2i", 0.0737, 0.5092, 0.1326], ["S", "2i", 0.1578, 0.8466, 0.9592], ["S", "2i", 0.2035, 0.2003, 0.9439], ["S", "2i", 0.1816, 0.3863, 0.41], ["S", "2i", 0.1956, 0.704, 0.4554], ["S", "2i", 0.3494, 0.9983, 0.4166], ["S", "2i", 0.3672, 0.9082, 0.1442], ["S", "2i", 0.3999, 0.2313, 0.1473], ["S", "2i", 0.4149, 0.5558, 0.1675], ["S", "2i", 0.3846, 0.732, 0.6516], ["S", "2i", 0.4131, 0.3709, 0.616]], "relaxed_in": "r²SCAN+rVV10", "starting_structure": "a guess, made by putting other elements into another crystal's structure, and relaxing or resizing it with learned potentials"}, "values": {"band_gap_eV": 3.4, "gap_type": "indirect, but nearly direct", "valence_top_at": "near k = (0.25, 0.04, −0.19)", "conduction_bottom_at": "near k = (0.26, 0.33, 0.12)", "least_direct_gap_eV": 3.42, "least_direct_gap_at": "near k = (0.21, 0.18, −0.12)", "band_gap_with_spin_orbit_eV": 3.4}, "ground_state": {"method": "r²SCAN+rVV10", "program": "dft", "energy_above_hull_meV_per_atom": 0, "band_gap_eV": 2.66, "magnetic_order": "none"}, "notes_on_the_results": {"notes": ["At their nearest, the two edges' k-points lie 0.25 Å⁻¹ apart.", "Spin–orbit coupling doesn't change the gap in r²SCAN on this structure, and so is taken not to change HSE06's."]}, "run_times": {"this_property": ["HSE06 single point with band energies (38 atoms, 8 k-points, bands at 7 k-points): 61 s on 32 vCPUs (AMD EPYC).", "r²SCAN single point, 2 runs (38 atoms): 12 s (12 k-points) and 23 s (48 k-points) on 16 vCPUs (AMD EPYC).", "r²SCAN single point with band energies, 3 runs (38 atoms, 12 k-points): from 20 s (bands at 31 k-points) to 53 s (bands at 75 k-points) on 16 vCPUs (AMD EPYC), summing to 97 s.", "r²SCAN+SOC single point with band energies (38 atoms, 12 k-points, with a search for the band edges over many further k-points): 49 s on 16 vCPUs (AMD EPYC).", "Together these used 81 vCPU-minutes.", "Of these, the runs added for a study of the band edges with spin–orbit coupling (methods run: r²SCAN, r²SCAN+SOC) used 48 vCPU-minutes.", "A calculation may also rest on runs that weren't added for it."]}}